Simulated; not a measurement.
{"material": "Pm-3m FeNi₃(100) on P4₂/nmc HfO₂(001)", "family": "metals on semiconductors and insulators", "design": {"substrate": "HfO2 P4_2/nmc", "film": "FeNi3", "fit": 1}, "method": "One abrupt interface between two stoichiometric slabs in vacuum, at 0 K, with the film strained to the substrate. Indices are on the axes of each space group's standard setting. Each crystal was relaxed beforehand in r²SCAN+rVV10 in VASP. The learned potential PET-MAD ranked its faces and endings, and with D3 chose the arrangement, and but for magnetic metals and some other magnets set the film's thinning and inner displacements and each slab's far face, which DFT holds as they are. r²SCAN+rVV10 in our DFT code (PAW, 480 eV, dipole correction) relaxed up to 6 Å on each side of the interface, and the same atoms of each slab alone, for up to three pairs of endings. The values are those of the pair with the highest work of separation less the cost of its two cuts, which is the potential's less what the bare slabs gain in DFT. Band edges are those of the unstrained bulk crystals in HSE06, plus any spin–orbit shift from r²SCAN in VASP, lined up by the atoms' potentials in each slab's middle, and followed to the interface along any field there.", "check_against_measurements": {"summary": "The barriers were compared with published measurements on 249 pairs, whatever face was measured and with a pair's two barriers related by its measured gap, and were 0.45 eV off for electrons and 0.53 for holes (root mean square), with the largest misses on wide gaps. Their differences between two substrates under one metal beat predicting none, though for electrons only narrowly without the gaps of over 5 eV, but those between two metals on one substrate didn't: they were 0.44 eV off against 0.38, though 70% of those measured at 0.2 eV or more had the right sign. The works were compared with those of 62 pairs, mostly from liquid drops on ceramics or glass and then raised by 28% (the median by which the solid metals' calculated surface energies exceed their liquids' measured surface tensions), and were 0.76 J/m² too high on average, most of all on nitrides, SiC and diamond, and their differences were worse than predicting none (1.04 against 0.54 J/m²). The dipole is unchecked. Where two metals' barriers were calculated to differ by 0.65 eV or more, the measured difference was typically a third of that, so a ranking of metals is the calculation's, and may not hold in real contacts. The 25 electron barriers that were calculated at 0.6 eV or less, with 1.5 eV or more for holes, were 0.5 eV too low on average. About a fifth of the library was added after this comparison: most of its magnets, ordered alloys and semimetals, every crystal of over 24 atoms, and those with Pr, Nd or a noble gas. Eleven electron barriers with those metals, seven of them Cr's, were then 0.77 eV off, or 0.43 without Cr on BN, which was 2.2 eV too low. Three more were stopped unfinished.", "properties": {"electron barrier": {"bar": "missed, with an error in a change of substrate of 0.63 eV, against a bar of 0.40 and 1.31 for predicting no change", "least_change_taken_as_resolved": "0.65 eV"}, "hole barrier": {"bar": "missed, with an error in a change of substrate of 0.80 eV, against a bar of 0.40 and 1.71 for predicting no change", "least_change_taken_as_resolved": "0.8 eV"}}, "failed": {"a barrier's change between two metals on one substrate": "an error of 0.44 eV, against a bar of 0.40 and 0.38 for predicting no change", "work of separation": "an error in a change of 1.04 J/m², against a bar of 0.45 and 0.54 for predicting no change"}}, "known_limit": "Against measurements of liquid metals on crystals with a gap, this method's works of separation did worse than predicting no change. They are those of ideal, clean faces, and can be many times the measured ones, above all on diamond, SiC and nitrides.", "warnings": ["Nothing tests how far the two crystals would react in time, or whether this interface could be grown. Other faces, endings or oxygen contents can give very different values."], "substrate": {"formula": "HfO2", "space_group": "P4_2/nmc", "lattice_lengths_A": [3.564, 3.564, 5.152], "face": "(001)", "cells_in_the_ending": 1, "outer_planes_before_relaxing": "O, Hf at 1.0 Å, O at 2.1 Å, O at 2.6 Å", "on_the_relaxed_bare_face": "each element's outermost atom lies at a depth of 0.0 Å for O and 0.9 Å for Hf", "hse06_gap_eV": 6.3, "r2scan_rvv10_gap_without_spin_orbit_coupling_eV": 5.16, "spin_orbit_coupling_included": true, "bare_ionisation_energy_eV": 9.08, "bare_electron_affinity_eV": 2.77}, "film": {"formula": "FeNi3", "space_group": "Pm-3m", "lattice_lengths_A": [3.505, 3.505, 3.505], "face": "(100)", "cells_in_the_ending": 1, "outer_planes_before_relaxing": "Ni₂, FeNi at 1.8 Å", "on_the_relaxed_bare_face": "each element's outermost atom lies at a depth of 0.0 Å for Ni and 1.6 Å for Fe", "note": "The lattice lengths are the unstrained crystal's, and the bare levels the strained film's.", "bare_work_function_eV": 4.75}, "fit": "1 cell of FeNi₃(100) on 1 of HfO₂(001), with [001] along [100], in 12.7 Å² and 37 atoms; the film is strained by +1.7% and +1.7% in the plane and −1.9% along its normal", "values": {"electron_barrier_eV": 1.7, "hole_barrier_eV": 4.61, "work_of_separation_J_per_m2": 1.89, "shortest_distance_across_A": 1.98, "interface_dipole_eV": 0.28}, "standard_errors": {}, "definitions": {"electron_barrier_eV": "The substrate's conduction edge less the Fermi level.", "hole_barrier_eV": "The Fermi level less the substrate's valence edge.", "work_of_separation_J_per_m2": "The energy to part the interface into two relaxed slabs, with the film still strained.", "shortest_distance_across_A": "The shortest distance between an atom of the substrate and one of the film.", "interface_dipole_eV": "How far joining raises the film's levels against the substrate's, from where a common vacuum level puts them."}, "search": ["the learned potential PET-MAD, with D3's dispersion, relaxed 32 placings of 2 pairs of endings, and has a work of separation of 1.80 J/m² for this one", "HfO₂ ends, before relaxing and in one cell of its face, in O, Hf at 1.0 Å, O at 2.1 Å, O at 2.6 Å", "FeNi₃ ends, before relaxing and in one cell of its face, in Ni₂, FeNi at 1.8 Å", "the potential has no spin, and was given Cr in place of Fe", "in the search, ferromagnetic FeNi₃ kept its bulk's structure throughout"], "other_endings": ["in the same DFT with FeNi₃ ending in FeNi, Ni₂ at 1.8 Å, which ranks 0.06 J/m² behind: electron barrier 1.95 eV, hole barrier 4.36 eV, dipole +0.08 eV and work of separation 1.85 J/m², with a bare work function of 4.80 eV for FeNi₃ and Fe–O nearest across (its joined cell's furthest atom, of O, moved 0.35 Å)"], "bonding": "shortest distance across 1.98 Å (Ni–O, the film's atom first); contacts within 1.17 times their covalent radii and 0.7 Å of both atoms' shortest: Ni–O 15.7 per nm² at 1.98–2.04 Å", "structure": {"cell_A": [[3.564, 0.0, 0.0], [0.0, 3.564, 0.0], [0.0, 0.0, 44.8]], "symbols": "O Hf O O Hf O O Hf O O Hf O O Hf O O Hf O O Hf O Fe Ni Ni Ni Fe Ni Ni Ni Fe Ni Ni Ni Fe Ni Ni Ni", "substrate_atoms": 21, "positions_from_the_learned_potential_A": [[1.76, 0.01, 6.85], [1.76, 1.79, 7.8], [3.54, 1.79, 8.73], [1.76, 0.01, 9.46], [3.54, 0.0, 10.44], [3.56, 1.78, 11.44], [1.78, 0.0, 12.03], [1.78, 1.78, 13.05], [0.0, 1.78, 14.08], [1.78, 0.0, 14.58], [0.0, 0.0, 15.62], [0.0, 1.78, 16.66], [1.78, 0.0, 17.16], [1.78, 1.78, 18.2], [0.0, 1.85, 19.26], [1.79, 0.07, 19.8], [3.56, 0.02, 20.78], [0.14, 1.81, 21.82], [1.95, 0.01, 22.46], [1.88, 1.8, 23.38], [0.11, 1.56, 24.38], [2.83, 0.61, 37.95], [1.05, 2.4, 37.95], [1.05, 0.61, 36.23], [2.83, 2.4, 36.23], [2.83, 0.61, 34.51], [1.05, 2.4, 34.51], [1.05, 0.61, 32.79], [2.83, 2.4, 32.79], [2.83, 0.61, 31.07], [1.05, 2.4, 31.07], [1.05, 0.61, 29.35], [2.83, 2.4, 29.35], [2.83, 0.61, 27.63], [1.05, 2.4, 27.63], [1.05, 0.61, 25.91], [2.83, 2.4, 25.91]], "relaxed_positions_A": [[1.76, 0.01, 6.85], [1.76, 1.79, 7.8], [3.54, 1.79, 8.73], [1.76, 0.01, 9.46], [3.54, 0.0, 10.44], [3.56, 1.78, 11.44], [1.78, 0.0, 12.03], [1.78, 1.78, 13.05], [0.0, 1.78, 14.08], [1.78, 0.0, 14.58], [0.0, 0.0, 15.62], [0.0, 1.78, 16.66], [1.78, 0.0, 17.16], [1.78, 1.78, 18.2], [0.0, 1.81, 19.22], [1.8, 0.03, 19.79], [3.57, -0.01, 20.8], [0.14, 1.78, 21.79], [1.94, -0.02, 22.44], [1.91, 1.77, 23.39], [0.14, 1.62, 24.36], [2.8, 0.63, 37.89], [1.02, 2.42, 37.89], [1.02, 0.63, 36.17], [2.8, 2.42, 36.17], [2.8, 0.63, 34.45], [1.02, 2.42, 34.45], [1.02, 0.63, 32.74], [2.8, 2.42, 32.74], [2.8, 0.63, 31.02], [1.02, 2.42, 31.02], [1.02, 0.64, 29.31], [2.81, 2.41, 29.31], [2.78, 0.62, 27.57], [1.05, 2.45, 27.6], [1.01, 0.61, 25.9], [2.78, 2.41, 25.92]], "largest_force_eV_per_A": 0.075}, "run_times": ["structure search with the learned potential PET-MAD and D3 (37 atoms): 88 s on 16 vCPUs (AMD EPYC).", "r²SCAN+rVV10 potentials and edges of a bulk crystal in our DFT code (6 atoms): 4 s on 16 vCPUs (AMD EPYC).", "HSE06 band edges of a bulk crystal in our DFT code (6 atoms): 7 s on 16 vCPUs (AMD EPYC).", "r²SCAN+rVV10 relaxation of a slab in our DFT code, 5 runs (16 to 37 atoms): 30 to 957 s each on 16 vCPUs (AMD EPYC, Intel Xeon).", "r²SCAN+rVV10 single point of a slab in our DFT code, 5 runs (16 to 37 atoms): 38 to 485 s each on 16 vCPUs (Intel Xeon)."]}